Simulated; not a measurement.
{"formula": "IrSiSe", "space_group": "P2_1/c", "property": "effective masses", "method": {"name": "r²SCAN without spin–orbit coupling or phonons, as the bare bands' conductivity masses, averaged over each edge's carriers at 300 K", "program": "The DFT code and BoltzTraP2 26.3.1", "known_error": "In our tests against HSE06 with spin–orbit coupling, r²SCAN's mean masses were 8% off for the electrons of 12 semiconductors and 13% off for the holes of nine, which were mostly too light."}, "notes": ["A carrier's mass is the harmonic mean over directions.", "The distance to the next band is the least at one k-point, among the states within 0.1 eV of the edge.", "Spin–orbit coupling on its heavy atoms can change the masses markedly.", "Spin–orbit coupling splits a degenerate valence top, and can make the holes' density-of-states mass lighter.", "Coordinates of k are in the reciprocal axes of the conventional cell.", "The remaining notes are on the crystal's structure and ground state.", "The gap in r²SCAN is typically 20 to 30% too narrow, by our tests."], "structure": {"cell": {"a": 6.073, "b": 6.058, "c": 6.115, "beta": 112.23}, "sites": [["Ir", "4e", 0.2195, 0.0107, 0.2064], ["Si", "4e", 0.1518, 0.1384, 0.8237], ["Se", "4e", 0.3402, 0.6157, 0.1388]], "relaxed_in": "r²SCAN", "starting_structure": "a guess, made by putting other elements into another crystal's structure, and relaxing or resizing it with learned potentials"}, "values": {"electron_mass_mₑ": 0.5, "electron_masses_by_direction_mₑ": {"along b": 0.37, "at 12° from the normal to the ab plane": 0.48, "at 12° from a": 0.84}, "electron_density_of_states_mass_mₑ": 1.3, "effective_density_of_conduction_states_at_300_K_per_cm3": 3.8e+19, "conduction_bottom_at": "near k = (0.14, 0.39, −0.4)", "distance_to_the_next_conduction_band_eV": 0.16, "hole_mass_mₑ": 0.41, "hole_masses_by_direction_mₑ": {"along b": 0.3, "at 8° from c": 0.31, "at 8° from the normal to the bc plane": 1.6}, "hole_density_of_states_mass_mₑ": 1.2, "effective_density_of_valence_states_at_300_K_per_cm3": 3.4e+19, "valence_top_at": "zone-boundary point k = (0, 0.5, 0.5)", "distance_to_the_next_valence_band_eV": 0.0}, "ground_state": {"method": "r²SCAN", "program": "dft", "energy_above_hull_meV_per_atom": 0, "magnetic_order": "none"}, "notes_on_the_results": {"notes": ["Two bands meet at the valence top."]}, "run_times": {"this_property": ["r²SCAN single point with band energies, 3 runs (12 atoms, 48 k-points): from 8 s (bands at 1 k-point) to 20 s (bands at 75 k-points) on 4 vCPUs (AMD EPYC), summing to 43 s.", "r²SCAN single point with band energies, 4 runs (12 atoms, 48 k-points): from 10 s (bands at 272 k-points) to 13 s (bands at 320 k-points) on 16 vCPUs (AMD EPYC), summing to 47 s.", "BoltzTraP2, band interpolation and Boltzmann transport (12 atoms, 4 bands, 630 irreducible k-points): 32 s on 4 vCPUs (AMD EPYC).", "Together these used 18 vCPU-minutes."]}}